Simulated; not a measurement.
{"material": "P4/nmm SnO(001) on Ia-3 Mg₃P₂(100)", "family": "junctions of semiconductors and insulators", "design": {"substrate": "Mg3P2", "film": "SnO", "fit": 1}, "method": "One abrupt interface between two stoichiometric slabs in vacuum, at 0 K, with the film strained to the substrate. Indices are on the axes of each space group's standard setting. Each crystal was relaxed beforehand in r²SCAN+rVV10 in VASP. The learned potential PET-MAD ranked its faces and endings, and with D3 chose the arrangement, and but for magnetic metals and some other magnets set the film's thinning and inner displacements and each slab's far face, which DFT holds as they are. r²SCAN+rVV10 in our DFT code (PAW, 480 eV, dipole correction) relaxed up to 6 Å on each side of the interface, and the same atoms of each slab alone, for up to three pairs of endings. The values are those of the pair with the highest work of separation less the cost of its two cuts, which is the potential's less what the bare slabs gain in DFT. Band edges are those of the unstrained bulk crystals in HSE06, plus any spin–orbit shift from r²SCAN in VASP, lined up by the atoms' potentials in each slab's middle, and followed to the interface along any field there.", "check_against_measurements": {"summary": "The valence offsets were compared with published measurements on 103 pairs, whatever face was measured, and the conduction offsets on 40, many of them derived from measured gaps. They were 0.91 and 0.93 eV off (root mean square). Half of the valence offsets were within 0.38 eV, but 19 missed by over 1 eV, and the worst by 3.9 eV. Sorted afterwards, those with a face that is said to be made neutral by a partly filled plane, or with a warning of a field, did no better than predicting no change, and those with a gap of over 6 eV were about 1.2 eV off. The work and the dipole are unchecked. About a fifth of the library was added after this comparison: most of its magnets, ordered alloys and semimetals, every crystal of over 24 atoms, and those with Pr, Nd or a noble gas.", "properties": {"valence offset": {"bar": "missed, with a mean error in a change of 0.92 eV, against a bar of 0.35 and 1.76 for predicting no change", "least_change_taken_as_resolved": "0.95 eV"}, "conduction offset": {"bar": "missed, with a mean error in a change of 0.70 eV, against a bar of 0.35 and 1.42 for predicting no change", "least_change_taken_as_resolved": "0.95 eV"}}}, "warnings": ["Only those faces of Mg₃P₂ that have small cells were tried, so it may have one of lower energy.", "Nothing tests how far the two crystals would react in time, or whether this interface could be grown. Other faces, endings or oxygen contents can give very different values."], "caution": "Some of these results are doubtful; see the notes after them.", "substrate": {"formula": "Mg3P2", "space_group": "Ia-3", "lattice_lengths_A": [11.969, 11.969, 11.969], "face": "(100)", "cells_in_the_ending": 1, "outer_planes_before_relaxing": "Mg, P₄ at 1.6 Å, Mg₇ at 2.8 Å (the cut goes through a plane of Mg₈, and leaves it partly filled, with Mg)", "on_the_relaxed_bare_face": "each element's outermost atom lies at a depth of 0.0 Å for Mg and 0.8 Å for P", "hse06_gap_eV": 2.23, "r2scan_rvv10_gap_without_spin_orbit_coupling_eV": 1.91, "spin_orbit_coupling_included": false, "bare_ionisation_energy_eV": 5.73, "bare_electron_affinity_eV": 3.5}, "film": {"formula": "SnO", "space_group": "P4/nmm", "lattice_lengths_A": [3.797, 3.797, 4.771], "face": "(001)", "cells_in_the_ending": 1, "outer_planes_before_relaxing": "Sn, O₂ at 1.2 Å, Sn at 2.3 Å", "on_the_relaxed_bare_face": "each element's outermost atom lies at a depth of 0.0 Å for Sn and 1.2 Å for O", "note": "The lattice lengths are the unstrained crystal's, and the bare levels the strained film's.", "hse06_gap_eV": 0.24, "r2scan_rvv10_gap_without_spin_orbit_coupling_eV": -0.01, "spin_orbit_coupling_included": true, "bare_ionisation_energy_eV": 4.38, "bare_electron_affinity_eV": 4.13}, "fit": "10 cells of SnO(001) on 1 of Mg₃P₂(100), with [3-10] along [001], in 143.2 Å² and 360 atoms; the film is strained by −0.3% and −0.3% in the plane and +0.7% along its normal", "values": {"valence_offset_eV": 1.69, "conduction_offset_eV": -0.3, "work_of_separation_J_per_m2": 0.3, "shortest_distance_across_A": 2.85, "interface_dipole_eV": 0.34, "alignment": "straddling (type I), with the lower conduction edge in SnO and the higher valence edge in SnO"}, "standard_errors": {"valence_offset_eV": 0.84, "conduction_offset_eV": 0.84, "interface_dipole_eV": 0.2, "shortest_distance_across_A": 0.03}, "definitions": {"valence_offset_eV": "The film's valence edge less the substrate's.", "conduction_offset_eV": "The film's conduction edge less the substrate's.", "work_of_separation_J_per_m2": "The energy to part the interface into two relaxed slabs, with the film still strained.", "shortest_distance_across_A": "The shortest distance between an atom of the substrate and one of the film.", "interface_dipole_eV": "How far joining raises the film's levels against the substrate's, from where a common vacuum level puts them.", "standard_errors": "Rough allowances for tied endings, a field in a slab, charge in r²SCAN's bands or a semimetal's gap on the k-mesh. They aren't statistical, and leave out the method's own error."}, "search": ["the learned potential PET-MAD, with D3's dispersion, relaxed 32 placings of 2 pairs of endings, and has a work of separation of 0.30 J/m² for this one", "Mg₃P₂ ends, before relaxing and in one cell of its face, in Mg, P₄ at 1.6 Å, Mg₇ at 2.8 Å (the cut goes through a plane of Mg₈, and leaves it partly filled, with Mg)", "SnO ends, before relaxing and in one cell of its face, in Sn, O₂ at 1.2 Å, Sn at 2.3 Å"], "other_endings": ["in the same DFT with Mg₃P₂ ending in Mg₂, P₄ at 1.6 Å, Mg₆ at 2.8 Å (the cut goes through a plane of Mg₈, and leaves it partly filled, with Mg₂), which ranks 0.02 J/m² behind: valence offset +0.01 eV, conduction offset −1.98 eV, dipole −0.06 eV and work of separation 0.30 J/m², with a bare ionisation energy of 4.45 eV for Mg₃P₂ and Sn–Mg nearest across (its joined cell's furthest atom, of Mg, moved 0.44 Å; less sure, for charge in r²SCAN's own bands)", "another pair of endings ties with the first, in this ranking or in the potential's alone, so its values could have come first"], "bonding": "shortest distance across 2.85 Å (Sn–Mg, the film's atom first); contacts within 1.17 times their covalent radii and 0.7 Å of both atoms' shortest: Sn–Mg 1.4 per nm² at 2.85–2.89 Å", "structure": {"cell_A": [[11.968, 0.0, 0.0], [0.0, 11.968, 0.0], [0.0, 0.0, 64.0]], "symbols": "Mg P P P P Mg Mg Mg Mg Mg Mg Mg Mg Mg Mg Mg P P P P P P P P Mg Mg Mg Mg Mg Mg Mg Mg Mg Mg Mg Mg P P P P P P P P Mg Mg Mg Mg Mg Mg Mg Mg Mg Mg Mg Mg P P P P P P P P Mg Mg Mg Mg Mg Mg Mg Mg Mg Mg Mg Mg P P P P P P P P Mg Mg Mg Mg Mg Mg Mg Mg Mg Mg Mg Mg P P P P P P P P Mg Mg Mg Mg Mg Mg Mg Mg Mg Mg Mg Mg P P P P P P P P Mg Mg Mg Mg Mg Mg Mg Mg Mg Mg Mg Mg P P P P P P P P Mg Mg Mg Mg Mg Mg Mg Mg Mg Mg Mg P P P P Mg Sn O O Sn Sn O O Sn Sn O O Sn Sn O O Sn Sn O O Sn Sn O O Sn Sn O O Sn Sn O O Sn Sn O O Sn Sn O O Sn Sn O O Sn Sn O O Sn Sn O O Sn Sn O O Sn Sn O O Sn Sn O O Sn Sn O O Sn Sn O O Sn Sn O O Sn Sn O O Sn Sn O O Sn Sn O O Sn Sn O O Sn Sn O O Sn Sn O O Sn Sn O O Sn Sn O O Sn Sn O O Sn Sn O O Sn Sn O O Sn Sn O O Sn Sn O O Sn Sn O O Sn Sn O O Sn Sn O O Sn Sn O O Sn Sn O O Sn Sn O O Sn Sn O O Sn Sn O O Sn Sn O O Sn Sn O O Sn Sn O O Sn Sn O O Sn Sn O O Sn Sn O O Sn Sn O O Sn Sn O O Sn Sn O O Sn Sn O O Sn", "substrate_atoms": 160, "positions_from_the_learned_potential_A": [[1.86, 1.65, 7.07], [5.6, 8.8, 7.89], [0.47, 3.21, 8.1], [3.03, 0.06, 8.38], [9.02, 6.01, 8.57], [1.65, 10.45, 9.7], [10.52, 4.23, 9.29], [7.5, 7.92, 9.09], [4.38, 1.59, 9.77], [1.7, 4.5, 9.76], [4.5, 7.61, 9.63], [8.96, 11.96, 10.64], [7.69, 4.77, 10.21], [1.21, 1.52, 9.92], [10.26, 7.27, 10.26], [4.98, 10.55, 9.41], [8.84, 9.24, 11.05], [9.14, 2.76, 11.03], [2.97, 2.94, 11.3], [3.02, 9.05, 11.19], [6.16, 0.34, 11.0], [0.04, 5.72, 11.2], [11.81, 11.64, 11.03], [5.93, 6.21, 11.22], [10.77, 1.43, 12.51], [4.61, 4.53, 12.45], [7.15, 10.53, 12.49], [1.4, 7.46, 12.39], [4.36, 1.27, 12.77], [1.68, 10.64, 12.74], [7.7, 7.42, 12.64], [10.22, 4.53, 12.67], [4.54, 7.71, 12.81], [7.48, 1.85, 12.73], [10.49, 10.14, 12.76], [1.43, 4.29, 12.88], [2.99, 5.98, 13.88], [8.98, 0.0, 13.88], [11.69, 2.99, 14.16], [0.28, 8.98, 14.16], [6.27, 8.98, 14.16], [5.7, 2.99, 14.16], [8.98, 5.98, 14.45], [2.99, 0.0, 14.45], [7.42, 4.23, 15.52], [4.55, 10.22, 15.52], [1.44, 1.75, 15.52], [10.53, 7.73, 15.52], [7.73, 10.61, 15.6], [10.22, 1.36, 15.6], [4.23, 4.62, 15.6], [1.75, 7.34, 15.6], [1.36, 10.53, 15.91], [7.34, 7.42, 15.91], [4.62, 1.44, 15.91], [10.61, 4.55, 15.91], [2.99, 2.99, 17.16], [2.99, 8.98, 17.16], [8.98, 8.98, 17.16], [8.98, 2.99, 17.16], [0.0, 6.27, 17.16], [5.98, 11.69, 17.16], [5.98, 5.7, 17.16], [0.0, 0.28, 17.16], [4.62, 7.42, 18.4], [10.61, 10.53, 18.4], [1.36, 4.55, 18.4], [7.34, 1.44, 18.4], [10.22, 7.34, 18.71], [7.73, 4.62, 18.71], [1.75, 1.36, 18.71], [4.23, 10.61, 18.71], [10.53, 1.75, 18.79], [1.44, 7.73, 18.79], [4.55, 4.23, 18.79], [7.42, 10.22, 18.79], [8.98, 0.0, 19.87], [2.99, 5.98, 19.87], [5.7, 8.98, 20.15], [6.27, 2.99, 20.15], [0.28, 2.99, 20.15], [11.69, 8.98, 20.15], [2.99, 0.0, 20.43], [8.98, 5.98, 20.43], [1.44, 10.22, 21.51], [10.53, 4.23, 21.51], [7.42, 7.73, 21.51], [4.55, 1.75, 21.51], [4.23, 7.34, 21.59], [10.22, 10.61, 21.59], [1.75, 4.62, 21.59], [7.73, 1.36, 21.59], [7.34, 4.55, 21.9], [1.36, 1.44, 21.9], [10.61, 7.42, 21.9], [4.62, 10.53, 21.9], [8.98, 8.98, 23.14], [8.98, 2.99, 23.14], [2.99, 2.99, 23.14], [2.99, 8.98, 23.14], [5.98, 0.28, 23.14], [0.0, 5.7, 23.14], [0.0, 11.69, 23.14], [5.98, 6.27, 23.14], [10.61, 1.44, 24.38], [4.62, 4.55, 24.38], [7.34, 10.53, 24.38], [1.36, 7.42, 24.38], [4.23, 1.36, 24.69], [1.75, 10.61, 24.69], [7.73, 7.34, 24.69], [10.22, 4.62, 24.69], [4.55, 7.73, 24.77], [7.42, 1.75, 24.77], [10.53, 10.22, 24.77], [1.44, 4.23, 24.77], [2.99, 5.98, 25.85], [8.98, 0.0, 25.85], [11.69, 2.99, 26.13], [0.28, 8.98, 26.13], [6.27, 8.98, 26.13], [5.7, 2.99, 26.13], [8.98, 5.98, 26.42], [2.99, 0.0, 26.42], [7.42, 4.26, 27.49], [4.51, 10.13, 27.55], [1.48, 1.84, 27.55], [10.53, 7.68, 27.42], [7.62, 10.68, 27.54], [10.29, 1.34, 27.55], [4.26, 4.54, 27.65], [1.75, 7.43, 27.61], [1.2, 10.53, 27.79], [7.33, 7.42, 27.84], [4.82, 1.45, 27.81], [10.57, 4.51, 27.9], [3.14, 2.74, 29.27], [2.89, 9.17, 29.22], [8.94, 8.98, 29.02], [8.95, 2.97, 29.14], [11.95, 6.23, 29.08], [5.79, 11.66, 29.3], [6.02, 5.74, 29.1], [0.18, 0.35, 29.22], [4.27, 7.16, 30.12], [10.7, 10.5, 30.29], [1.71, 4.72, 30.07], [7.08, 1.42, 30.87], [10.38, 7.55, 30.55], [7.46, 4.4, 30.7], [3.01, 11.95, 29.64], [10.34, 1.52, 30.58], [1.49, 7.79, 30.95], [4.41, 4.01, 31.29], [7.54, 10.36, 30.56], [8.94, 11.9, 31.81], [2.93, 5.95, 31.82], [6.38, 3.17, 32.47], [11.64, 8.95, 32.03], [10.32, 10.52, 33.26], [6.18, 3.92, 56.93], [5.58, 2.13, 55.76], [4.39, 4.52, 55.76], [3.79, 2.72, 54.61], [6.18, 3.93, 52.02], [5.58, 2.13, 50.86], [4.39, 4.53, 50.86], [3.79, 2.73, 49.7], [6.18, 3.93, 47.21], [5.58, 2.13, 46.06], [4.39, 4.53, 46.06], [3.79, 2.73, 44.9], [6.18, 3.93, 42.41], [5.58, 2.13, 41.25], [4.39, 4.53, 41.26], [3.79, 2.73, 40.1], [6.17, 3.89, 37.26], [5.55, 2.1, 36.08], [4.38, 4.52, 36.11], [3.73, 2.73, 34.98], [7.38, 7.51, 56.93], [6.78, 5.72, 55.76], [5.58, 8.11, 55.76], [4.99, 6.31, 54.61], [7.38, 7.52, 52.02], [6.78, 5.72, 50.86], [5.58, 8.12, 50.86], [4.99, 6.32, 49.7], [7.38, 7.52, 47.21], [6.78, 5.72, 46.06], [5.58, 8.12, 46.06], [4.99, 6.32, 44.9], [7.38, 7.52, 42.41], [6.78, 5.72, 41.25], [5.58, 8.12, 41.26], [4.99, 6.32, 40.1], [7.33, 7.45, 37.5], [6.81, 5.7, 36.22], [5.62, 8.13, 36.31], [5.01, 6.35, 35.0], [8.58, 11.1, 56.93], [7.98, 9.31, 55.76], [6.78, 11.7, 55.76], [6.18, 9.9, 54.61], [8.58, 11.11, 52.02], [7.98, 9.31, 50.86], [6.78, 11.71, 50.86], [6.18, 9.91, 49.7], [8.58, 11.11, 47.21], [7.98, 9.31, 46.06], [6.78, 11.71, 46.06], [6.18, 9.91, 44.9], [8.58, 11.11, 42.41], [7.98, 9.31, 41.25], [6.78, 11.71, 41.26], [6.18, 9.91, 40.1], [8.48, 11.17, 37.67], [7.96, 9.34, 36.53], [6.77, 11.68, 36.42], [6.24, 9.94, 35.21], [2.59, 5.12, 56.93], [1.99, 3.32, 55.76], [0.8, 5.72, 55.76], [0.2, 3.92, 54.61], [2.59, 5.12, 52.02], [1.99, 3.33, 50.86], [0.8, 5.72, 50.86], [0.2, 3.93, 49.7], [2.59, 5.12, 47.21], [1.99, 3.33, 46.06], [0.8, 5.72, 46.06], [0.2, 3.93, 44.9], [2.59, 5.12, 42.41], [1.99, 3.33, 41.25], [0.8, 5.72, 41.26], [0.2, 3.93, 40.1], [2.63, 5.15, 37.36], [1.95, 3.36, 36.28], [0.8, 5.76, 36.26], [0.19, 3.94, 35.09], [3.79, 8.71, 56.93], [3.19, 6.91, 55.76], [1.99, 9.31, 55.76], [1.4, 7.51, 54.61], [3.79, 8.71, 52.02], [3.19, 6.92, 50.86], [1.99, 9.31, 50.86], [1.4, 7.52, 49.7], [3.79, 8.71, 47.21], [3.19, 6.92, 46.06], [1.99, 9.31, 46.06], [1.4, 7.52, 44.9], [3.79, 8.71, 42.41], [3.19, 6.92, 41.25], [1.99, 9.31, 41.26], [1.4, 7.52, 40.1], [3.82, 8.7, 37.44], [3.24, 6.94, 36.22], [1.99, 9.32, 36.36], [1.39, 7.57, 35.09], [4.99, 0.33, 56.93], [4.39, 10.5, 55.76], [3.19, 0.93, 55.76], [2.59, 11.1, 54.61], [4.99, 0.34, 52.02], [4.39, 10.51, 50.86], [3.19, 0.93, 50.86], [2.59, 11.11, 49.7], [4.99, 0.34, 47.21], [4.39, 10.51, 46.06], [3.19, 0.93, 46.06], [2.59, 11.11, 44.9], [4.99, 0.34, 42.41], [4.39, 10.51, 41.25], [3.19, 0.93, 41.26], [2.59, 11.11, 40.1], [4.96, 0.39, 37.4], [4.37, 10.53, 36.28], [3.14, 0.96, 36.28], [2.54, 11.1, 35.17], [10.97, 6.32, 56.93], [10.37, 4.52, 55.76], [9.17, 6.91, 55.76], [8.58, 5.12, 54.61], [10.97, 6.32, 52.02], [10.37, 4.52, 50.86], [9.18, 6.92, 50.86], [8.58, 5.12, 49.7], [10.97, 6.32, 47.21], [10.37, 4.52, 46.06], [9.18, 6.92, 46.06], [8.58, 5.12, 44.9], [10.97, 6.32, 42.41], [10.37, 4.52, 41.25], [9.18, 6.92, 41.26], [8.58, 5.12, 40.1], [11.0, 6.3, 37.46], [10.37, 4.55, 36.27], [9.18, 6.97, 36.34], [8.59, 5.15, 35.03], [0.2, 9.91, 56.93], [11.57, 8.11, 55.76], [10.37, 10.5, 55.76], [9.77, 8.71, 54.61], [0.2, 9.91, 52.02], [11.57, 8.11, 50.86], [10.37, 10.51, 50.86], [9.77, 8.71, 49.7], [0.2, 9.91, 47.21], [11.57, 8.11, 46.06], [10.37, 10.51, 46.06], [9.77, 8.71, 44.9], [0.2, 9.91, 42.41], [11.57, 8.11, 41.25], [10.37, 10.51, 41.26], [9.77, 8.71, 40.1], [0.28, 9.86, 37.64], [11.56, 8.15, 36.4], [10.37, 10.5, 36.71], [9.74, 8.81, 35.46], [1.4, 1.53, 56.93], [0.8, 11.7, 55.76], [11.57, 2.13, 55.76], [10.97, 0.33, 54.61], [1.4, 1.53, 52.02], [0.8, 11.7, 50.86], [11.57, 2.13, 50.86], [10.97, 0.34, 49.7], [1.4, 1.53, 47.21], [0.8, 11.7, 46.06], [11.57, 2.13, 46.06], [10.97, 0.34, 44.9], [1.4, 1.53, 42.41], [0.8, 11.7, 41.25], [11.57, 2.13, 41.26], [10.97, 0.34, 40.1], [1.44, 1.6, 37.49], [0.79, 11.68, 36.49], [11.56, 2.11, 36.31], [10.96, 0.25, 35.46], [9.77, 2.72, 56.93], [9.17, 0.93, 55.76], [7.98, 3.32, 55.76], [7.38, 1.53, 54.61], [9.77, 2.73, 52.02], [9.18, 0.93, 50.86], [7.98, 3.33, 50.86], [7.38, 1.53, 49.7], [9.77, 2.73, 47.21], [9.18, 0.93, 46.06], [7.98, 3.33, 46.06], [7.38, 1.53, 44.9], [9.77, 2.73, 42.41], [9.18, 0.93, 41.25], [7.98, 3.33, 41.26], [7.38, 1.53, 40.1], [9.72, 2.78, 37.43], [9.22, 0.89, 36.49], [8.0, 3.3, 36.12], [7.39, 1.49, 34.98]], "relaxed_positions_A": [[1.86, 1.65, 7.07], [5.6, 8.8, 7.89], [0.47, 3.21, 8.1], [3.03, 0.06, 8.38], [9.02, 6.01, 8.57], [1.65, 10.45, 9.7], [10.52, 4.23, 9.29], [7.5, 7.92, 9.09], [4.38, 1.59, 9.77], [1.7, 4.5, 9.76], [4.5, 7.61, 9.63], [8.96, 11.96, 10.64], [7.69, 4.77, 10.21], [1.21, 1.52, 9.92], [10.26, 7.27, 10.26], [4.98, 10.55, 9.41], [8.84, 9.24, 11.05], [9.14, 2.76, 11.03], [2.97, 2.94, 11.3], [3.02, 9.05, 11.19], [6.16, 0.34, 11.0], [0.04, 5.72, 11.2], [11.81, 11.64, 11.03], [5.93, 6.21, 11.22], [10.77, 1.43, 12.51], [4.61, 4.53, 12.45], [7.15, 10.53, 12.49], [1.4, 7.46, 12.39], [4.36, 1.27, 12.77], [1.68, 10.64, 12.74], [7.7, 7.42, 12.64], [10.22, 4.53, 12.67], [4.54, 7.71, 12.81], [7.48, 1.85, 12.73], [10.49, 10.14, 12.76], [1.43, 4.29, 12.88], [2.99, 5.98, 13.88], [8.98, 0.0, 13.88], [11.69, 2.99, 14.16], [0.28, 8.98, 14.16], [6.27, 8.98, 14.16], [5.7, 2.99, 14.16], [8.98, 5.98, 14.45], [2.99, 0.0, 14.45], [7.42, 4.23, 15.52], [4.55, 10.22, 15.52], [1.44, 1.75, 15.52], [10.53, 7.73, 15.52], [7.73, 10.61, 15.6], [10.22, 1.36, 15.6], [4.23, 4.62, 15.6], [1.75, 7.34, 15.6], [1.36, 10.53, 15.91], [7.34, 7.42, 15.91], [4.62, 1.44, 15.91], [10.61, 4.55, 15.91], [2.99, 2.99, 17.16], [2.99, 8.98, 17.16], [8.98, 8.98, 17.16], [8.98, 2.99, 17.16], [0.0, 6.27, 17.16], [5.98, 11.69, 17.16], [5.98, 5.7, 17.16], [0.0, 0.28, 17.16], [4.62, 7.42, 18.4], [10.61, 10.53, 18.4], [1.36, 4.55, 18.4], [7.34, 1.44, 18.4], [10.22, 7.34, 18.71], [7.73, 4.62, 18.71], [1.75, 1.36, 18.71], [4.23, 10.61, 18.71], [10.53, 1.75, 18.79], [1.44, 7.73, 18.79], [4.55, 4.23, 18.79], [7.42, 10.22, 18.79], [8.98, 0.0, 19.87], [2.99, 5.98, 19.87], [5.7, 8.98, 20.15], [6.27, 2.99, 20.15], [0.28, 2.99, 20.15], [11.69, 8.98, 20.15], [2.99, 0.0, 20.43], [8.98, 5.98, 20.43], [1.44, 10.22, 21.51], [10.53, 4.23, 21.51], [7.42, 7.73, 21.51], [4.55, 1.75, 21.51], [4.23, 7.34, 21.59], [10.22, 10.61, 21.59], [1.75, 4.62, 21.59], [7.73, 1.36, 21.59], [7.34, 4.55, 21.9], [1.36, 1.44, 21.9], [10.61, 7.42, 21.9], [4.62, 10.53, 21.9], [8.98, 8.98, 23.14], [8.98, 2.99, 23.14], [2.99, 2.99, 23.14], [2.99, 8.98, 23.14], [5.98, 0.28, 23.14], [0.0, 5.7, 23.14], [0.0, 11.69, 23.14], [5.98, 6.27, 23.14], [10.61, 1.44, 24.38], [4.62, 4.55, 24.38], [7.34, 10.53, 24.38], [1.36, 7.42, 24.38], [4.23, 1.36, 24.69], [1.75, 10.61, 24.69], [7.73, 7.34, 24.69], [10.22, 4.62, 24.69], [4.55, 7.73, 24.77], [7.42, 1.75, 24.77], [10.53, 10.22, 24.77], [1.44, 4.23, 24.77], [2.99, 5.98, 25.85], [8.98, 0.0, 25.85], [11.69, 2.99, 26.13], [0.28, 8.98, 26.13], [6.27, 8.98, 26.13], [5.7, 2.99, 26.13], [8.98, 5.98, 26.42], [2.99, 0.0, 26.42], [7.43, 4.25, 27.51], [4.52, 10.15, 27.55], [1.49, 1.83, 27.55], [10.53, 7.69, 27.45], [7.63, 10.68, 27.57], [10.29, 1.33, 27.57], [4.24, 4.55, 27.67], [1.76, 7.42, 27.62], [1.23, 10.53, 27.81], [7.32, 7.41, 27.85], [4.79, 1.45, 27.83], [10.57, 4.52, 27.9], [3.12, 2.76, 29.29], [2.92, 9.16, 29.23], [8.92, 8.96, 29.06], [8.95, 2.96, 29.15], [11.95, 6.22, 29.1], [5.8, 11.67, 29.31], [6.01, 5.72, 29.13], [0.17, 0.36, 29.23], [4.3, 7.19, 30.17], [10.67, 10.53, 30.28], [1.69, 4.7, 30.14], [7.09, 1.44, 30.86], [10.41, 7.56, 30.6], [7.51, 4.41, 30.72], [3.01, 11.95, 29.73], [10.37, 1.55, 30.62], [1.49, 7.77, 30.94], [4.5, 4.1, 31.18], [7.52, 10.36, 30.59], [8.94, 11.92, 31.8], [2.95, 5.96, 31.84], [6.38, 3.19, 32.48], [11.71, 9.01, 32.02], [10.28, 10.5, 33.23], [6.19, 3.92, 56.8], [5.59, 2.12, 55.64], [4.39, 4.52, 55.64], [3.79, 2.72, 54.48], [6.19, 3.93, 51.89], [5.59, 2.13, 50.73], [4.39, 4.52, 50.74], [3.79, 2.73, 49.58], [6.19, 3.93, 47.09], [5.59, 2.13, 45.93], [4.39, 4.52, 45.93], [3.79, 2.73, 44.78], [6.19, 3.93, 42.29], [5.59, 2.13, 41.13], [4.39, 4.52, 41.13], [3.79, 2.73, 39.97], [6.17, 3.88, 37.27], [5.57, 2.09, 36.09], [4.39, 4.51, 36.1], [3.75, 2.71, 34.98], [7.38, 7.51, 56.8], [6.78, 5.72, 55.64], [5.58, 8.11, 55.64], [4.99, 6.31, 54.48], [7.38, 7.52, 51.89], [6.78, 5.72, 50.73], [5.59, 8.12, 50.74], [4.99, 6.32, 49.58], [7.38, 7.52, 47.09], [6.78, 5.72, 45.93], [5.59, 8.12, 45.93], [4.99, 6.32, 44.78], [7.38, 7.52, 42.29], [6.78, 5.72, 41.13], [5.59, 8.12, 41.13], [4.99, 6.32, 39.97], [7.33, 7.46, 37.52], [6.81, 5.71, 36.24], [5.62, 8.13, 36.34], [5.02, 6.36, 35.02], [8.58, 11.1, 56.8], [7.98, 9.31, 55.64], [6.78, 11.7, 55.64], [6.19, 9.9, 54.48], [8.58, 11.11, 51.89], [7.98, 9.31, 50.73], [6.78, 11.71, 50.74], [6.19, 9.91, 49.58], [8.58, 11.11, 47.09], [7.98, 9.31, 45.93], [6.78, 11.71, 45.93], [6.19, 9.91, 44.78], [8.58, 11.11, 42.29], [7.98, 9.31, 41.13], [6.78, 11.71, 41.13], [6.19, 9.91, 39.97], [8.49, 11.16, 37.65], [7.97, 9.32, 36.51], [6.78, 11.66, 36.39], [6.24, 9.92, 35.23], [2.59, 5.12, 56.8], [1.99, 3.32, 55.64], [0.8, 5.72, 55.64], [0.2, 3.92, 54.48], [2.59, 5.12, 51.89], [2.0, 3.33, 50.73], [0.8, 5.72, 50.74], [0.2, 3.93, 49.58], [2.59, 5.12, 47.09], [2.0, 3.33, 45.93], [0.8, 5.72, 45.93], [0.2, 3.93, 44.78], [2.59, 5.12, 42.29], [2.0, 3.33, 41.13], [0.8, 5.72, 41.13], [0.2, 3.93, 39.97], [2.64, 5.13, 37.36], [1.97, 3.34, 36.26], [0.8, 5.72, 36.26], [0.2, 3.93, 35.11], [3.79, 8.71, 56.8], [3.19, 6.91, 55.64], [1.99, 9.31, 55.64], [1.4, 7.51, 54.48], [3.79, 8.71, 51.89], [3.19, 6.92, 50.73], [2.0, 9.31, 50.74], [1.4, 7.52, 49.58], [3.79, 8.71, 47.09], [3.19, 6.92, 45.93], [2.0, 9.31, 45.93], [1.4, 7.52, 44.78], [3.79, 8.71, 42.29], [3.19, 6.92, 41.13], [2.0, 9.31, 41.13], [1.4, 7.52, 39.97], [3.8, 8.69, 37.44], [3.23, 6.93, 36.22], [1.99, 9.32, 36.33], [1.39, 7.54, 35.09], [4.99, 0.33, 56.8], [4.39, 10.5, 55.64], [3.19, 0.93, 55.64], [2.59, 11.1, 54.48], [4.99, 0.33, 51.89], [4.39, 10.51, 50.73], [3.19, 0.93, 50.74], [2.6, 11.11, 49.58], [4.99, 0.33, 47.09], [4.39, 10.51, 45.93], [3.19, 0.93, 45.93], [2.6, 11.11, 44.78], [4.99, 0.33, 42.29], [4.39, 10.51, 41.13], [3.19, 0.93, 41.13], [2.6, 11.11, 39.97], [4.98, 0.37, 37.4], [4.38, 10.51, 36.27], [3.15, 0.93, 36.29], [2.55, 11.1, 35.17], [10.97, 6.31, 56.8], [10.37, 4.52, 55.64], [9.18, 6.91, 55.64], [8.58, 5.12, 54.48], [10.97, 6.32, 51.89], [10.37, 4.52, 50.73], [9.18, 6.92, 50.74], [8.58, 5.12, 49.58], [10.97, 6.32, 47.09], [10.37, 4.52, 45.93], [9.18, 6.92, 45.93], [8.58, 5.12, 44.78], [10.97, 6.32, 42.29], [10.37, 4.52, 41.13], [9.18, 6.92, 41.13], [8.58, 5.12, 39.97], [11.01, 6.28, 37.47], [10.38, 4.54, 36.26], [9.18, 6.95, 36.35], [8.6, 5.17, 35.06], [0.2, 9.91, 56.8], [11.57, 8.11, 55.64], [10.37, 10.5, 55.64], [9.78, 8.71, 54.48], [0.2, 9.91, 51.89], [11.57, 8.11, 50.73], [10.37, 10.51, 50.74], [9.78, 8.71, 49.58], [0.2, 9.91, 47.09], [11.57, 8.11, 45.93], [10.37, 10.51, 45.93], [9.78, 8.71, 44.78], [0.2, 9.91, 42.29], [11.57, 8.11, 41.13], [10.37, 10.51, 41.13], [9.78, 8.71, 39.97], [0.28, 9.86, 37.61], [11.57, 8.13, 36.37], [10.37, 10.49, 36.65], [9.74, 8.78, 35.44], [1.4, 1.53, 56.8], [0.8, 11.7, 55.64], [11.57, 2.12, 55.64], [10.97, 0.33, 54.48], [1.4, 1.53, 51.89], [0.8, 11.7, 50.73], [11.57, 2.13, 50.74], [10.97, 0.34, 49.58], [1.4, 1.53, 47.09], [0.8, 11.7, 45.93], [11.57, 2.13, 45.93], [10.97, 0.34, 44.78], [1.4, 1.53, 42.29], [0.8, 11.7, 41.13], [11.57, 2.13, 41.13], [10.97, 0.34, 39.97], [1.45, 1.59, 37.48], [0.79, 11.69, 36.45], [11.57, 2.12, 36.3], [10.96, 0.27, 35.44], [9.78, 2.72, 56.8], [9.18, 0.93, 55.64], [7.98, 3.32, 55.64], [7.38, 1.53, 54.48], [9.78, 2.73, 51.89], [9.18, 0.93, 50.73], [7.98, 3.33, 50.74], [7.38, 1.53, 49.58], [9.78, 2.73, 47.09], [9.18, 0.93, 45.93], [7.98, 3.33, 45.93], [7.38, 1.53, 44.78], [9.78, 2.73, 42.29], [9.18, 0.93, 41.13], [7.98, 3.33, 41.13], [7.38, 1.53, 39.97], [9.73, 2.77, 37.43], [9.22, 0.9, 36.47], [8.0, 3.32, 36.12], [7.39, 1.51, 34.96]], "largest_force_eV_per_A": 0.028}, "notes_on_the_results": {"warnings": ["Mg₃P₂'s bare levels, and so the dipole, are those of its partly filled plane, and may be far from a real surface's. So may the line-up, where the crystals hardly bond.", "r²SCAN all but closes SnO's gap, so its edges are less sure.", "The joined cell has rearranged, moving an atom of Mg in Mg₃P₂ by 2.1 Å, and another search could end elsewhere.", "Alone, the slab of Mg₃P₂ has rearranged, moving an atom of Mg by 2.1 Å, much as in the joined cell. Its bare levels are that slab's, and the work is measured against it."]}, "run_times": ["structure search with the learned potential PET-MAD and D3 (360 atoms): 1,407 s on 16 vCPUs (AMD EPYC).", "r²SCAN+rVV10 potentials and edges of a bulk crystal in our DFT code, 2 runs (4 to 40 atoms): 7 to 16 s each on 16 vCPUs (Intel Xeon).", "HSE06 band edges of a bulk crystal in our DFT code, 2 runs (4 to 40 atoms): 8 to 53 s each on 16 vCPUs (AMD EPYC, Intel Xeon).", "r²SCAN+rVV10 relaxation of a slab in our DFT code, 2 runs (360 atoms): 953 to 1,019 s each on 60 vCPUs (AMD EPYC, Intel Xeon).", "r²SCAN+rVV10 single point of a slab in our DFT code, 2 runs (360 atoms): 366 to 464 s each on 60 vCPUs (Intel Xeon).", "r²SCAN+rVV10 relaxation of a slab in our DFT code, 3 runs (160 to 200 atoms): 144 to 259 s each on 16 vCPUs (AMD EPYC).", "r²SCAN+rVV10 single point of a slab in our DFT code, 3 runs (160 to 200 atoms): 78 to 147 s each on 16 vCPUs (AMD EPYC)."]}